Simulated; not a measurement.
{"formula": "Sc5GaGe2", "space_group": "I4/mcm", "property": "orbital make-up of the electronic states", "method": {"name": "r²SCAN, with Löwdin's projections of the states", "program": "our DFT code", "known_error": "In our tests on 61 crystals, our DFT code and VASP agreed within 0.05 eV on a centre and 1 point on a share nine times in ten, but another choice of orbitals often changes a share by 10 to 60% of itself, and typically moves a centre by 0.1 eV, or by 0.3 for an early metal's d and 0.7 for a metal's p."}, "notes": ["Our DFT code projects the states on free atoms' orbitals, made orthogonal by Löwdin's method, and our own script averages over energy, so counts and shares are approximate.", "A shell's centre is the mean energy of the middle 80% of its filled states, over all its element's atoms, and its marks are the means around their 10% and 90% points. Its count includes its share of the bonds, so a formally empty shell has one too.", "Energies are from the Fermi level, and states are counted down to −17 eV. A shell may have gaps between its marks, so its centre is a mean and needn't be a level. Weight in a distant band can pull a mark far out, and the centre too.", "Densities of states are of both spins, and are converged to about 5%, except beside narrow peaks and in dips. Those at the Fermi level are averaged over about 0.1 eV, so beside a steep edge they take in its tail.", "The rest of the states lies in shells that aren't named, such as most elements' outer s, or in no orbital, as between the atoms. Most metals' empty p shells aren't projected on, so their neighbours' counts and shares take in part of that weight.", "The d shell of Sc is wide enough to take in part of the neighbours' states, so its weight in the filled states and at the Fermi level can be too high."], "values": {"filled_shells": {"Sc 3d": {"electrons_per_atom": 1.8, "centre_eV": -1.58, "lower_mark_eV": -5.1, "upper_mark_eV": -0.2}, "Ga 4s": {"electrons_per_atom": 1.3, "centre_eV": -6.33, "lower_mark_eV": -6.7, "upper_mark_eV": -4.3}, "Ga 4p": {"electrons_per_atom": 3.0, "centre_eV": -1.66, "lower_mark_eV": -3.6, "upper_mark_eV": -0.7}, "Ge 4s": {"electrons_per_atom": 1.4, "centre_eV": -8.84, "lower_mark_eV": -10.1, "upper_mark_eV": -6.0}, "Ge 4p": {"electrons_per_atom": 3.3, "centre_eV": -2.68, "lower_mark_eV": -4.6, "upper_mark_eV": -1.0}}, "states_at_the_fermi_level_per_eV_per_atom": 0.48, "mean_states_per_eV_per_atom_in_ranges_from_the_fermi_level": {"−1.5 to 0 eV": 0.69, "−0.3 to 0 eV": 0.66, "0 to 0.3 eV": 0.87, "0 to 1.5 eV": 0.86}, "shares_at_the_fermi_level_percent": {"Sc 3d": 79, "Ge 4p": 6, "Ga 4p": 3, "Ge 4s": 1, "the rest": 11}, "states_at_the_fermi_level_per_eV_per_atom_of_its_element": {"Sc 3d": 0.6, "Ga 4s": 0.002, "Ga 4p": 0.13, "Ge 4s": 0.011, "Ge 4p": 0.12}}, "structure": {"cell": {"a": 7.206, "c": 12.63}, "sites": [["Sc", "4c", 0, 0, 0], ["Sc", "16l", 0.1621, 0.6621, 0.1454], ["Ga", "4a", 0, 0, 0.25], ["Ge", "8h", 0.3602, 0.8602, 0]], "relaxed_in": "r²SCAN", "starting_structure": "a guess, made by putting other elements into a known structure and scaling its cell"}, "ground_state": {"method": "r²SCAN", "program": "our DFT code", "energy_above_hull_meV_per_atom": 62, "magnetic_order": "none"}, "notes_on_the_results": {"notes": ["Within 1.5 eV of the Fermi level the density of states, per eV and atom and averaged over about 0.1 eV, is highest (1.56) at +0.35 eV. It stays above half of that from +0.18 to +0.93 eV. Within 1.5 eV of the Fermi level it is lowest (0.29) at +1.35 eV."]}, "run_times": {"this_property": ["Our DFT code, r²SCAN single point with density of states (16 atoms, 6×6×6 k-mesh, 11×11×11 k-mesh for the density of states): 31 s on 16 vCPUs (AMD EPYC)."]}}